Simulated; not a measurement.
{"title": "Diffusion of S through Ti₅Si₃, as an interstitial", "series": ["Light impurities in Ti₅Si₃, between the sites", "S in silicides, between the sites"], "method": "Plane-wave PAW DFT in VASP 6.6.1, in a neutral periodic cell of the ideal crystal, of fixed size, with no spin–orbit coupling. The supercells have no spin, though PBEsol tested the guest's main structures for a moment. The learned potentials PET-OMat-S 1.0 and PET-MAD-S 1.6 proposed structures and shaped the optimiser's steps, and give none of the values. r²SCAN relaxed them with quicker settings: a coarse 2×2×2 k-mesh, a smearing of 0.2 eV, a cutoff of 400 eV, and softer PAW datasets, some with fewer semicore shells. Those also gave the guest's force constants, by central differences with the host held still. Its final energies are single points at 500 eV, with the recommended or harder datasets, on a 5×5×4 mesh in the coarse mesh's density (Harris's energy), extrapolated from a smearing of 0.1 eV to none. For those each structure was given any symmetry that it had within 0.1 Å, and stretched to those datasets' lattice, which was relaxed at 800 eV. r²SCAN+rVV10, PBEsol and RPBE gave single points at those structures on the coarse mesh, stretched to each one's own lattice (for r²SCAN+rVV10 only to first order, by the pressure), and take r²SCAN's correction for the mesh and its force constants. Each relaxed its own gases and elements.", "search": "Between them the potentials found 10 forms and tried 77 paths. r²SCAN's runs on those that could matter numbered 19 for single points, 1 for relaxations and 3 for searches for saddles. Each new saddle that converged was followed down to its ends. Twenty random cases were searched again, harder and from another seed but with the same potentials. They gave no path that was over 0.02 eV (1%) lower. The guest may push out a host atom that stays near, but the crystal has no other defect. In a real film, grain boundaries are often much faster than the lattice.", "definitions": "A migration barrier is the highest saddle of the lowest path found on which the guest can travel without end in those directions, over its lowest form. Directions are on the conventional cell's three axes. The diffusivity is a lone interstitial's, from harmonic transition-state theory for each hop found, summed over the crystal's network of them. It counts only the guest's own vibrations, and leaves out the host's, tunnelling, recrossing, expansion, melting and changes of phase. The theory fails where a barrier is under a few kT, and an error of 0.1 eV is 0.75 decades at 400 °C. The activation energy and D₀ are those of the tangent to ln D against 1/kT. The permeability is the interstitials' steady flux times a film's thickness, with 1 bar of each named gas on one side and no guest on the other. It assumes a dilute solution, surfaces in equilibrium with the gases, and that no compound of the guest forms, so under a reactive gas it's only a coefficient, to be scaled down to the guest's real activity. A relaxation volume is the defect's swelling of the crystal at a fixed shape: the rise in the cell's pressure times its volume, over the bulk modulus for an even scaling of the perfect crystal. A free crystal's can differ much where the crystal is anisotropic or its atoms shift under pressure, and a small one even in sign. The strain energy is roughly what the even swelling would release, and hasn't been taken off.", "known_errors": "We found no sound measurement for this sort of guest and host, so these values are unchecked. In tests, a still finer mesh moved barriers by up to 0.04 eV (3%) in eight cases, harder datasets at 600 eV by up to 0.01 eV (1%) in six, and a self-consistent density by as much in five. The fine mesh's own correction can be 0.2 eV (about 10%), so the path that the coarse one chose may not be quite the lowest. The cell's size wasn't tested. Relaxation volumes come from the coarse mesh, and were up to 12% off for five interstitials, and probably about 20% for copper's vacancy, though one doubtful test gave 50%. A hop that seemed to lie well under the highest had only one single point, which can miss its top.", "doubts": ["Some of these results are doubtful; see the notes after them."], "host": {"name": "Ti₅Si₃", "structure": "Mn₅Si₃ type", "space_group": "P6_3/mcm (193)", "r²SCAN lattice constants, Å": [7.452, 7.452, 5.116], "r²SCAN bulk modulus, under a uniform stretch with no relaxation, GPa": 154, "supercell": "144 sites, about 13 Å or more from their images", "formation energy, eV per atom": {"r²SCAN": -0.81, "r²SCAN+rVV10": -0.82, "PBEsol": -0.83, "RPBE": -0.75}, "r²SCAN mean Bader charges, e": {"Ti": 1.12, "Si": -1.87}}, "traps": "In r²SCAN, the Si vacancy binds this guest by 1.80 eV. Such traps lower the effective diffusivity, but not the steady permeation by interstitials.", "values": {"migration barrier along [0 0 1], eV": {"static": {"r²SCAN": 3.38, "r²SCAN+rVV10": 3.44, "PBEsol": 3.38, "RPBE": 3.1}, "with zero-point energies": {"r²SCAN": 3.36, "r²SCAN+rVV10": 3.42, "PBEsol": 3.36, "RPBE": 3.09}}, "migration barrier in all three dimensions, eV": {"static": {"r²SCAN": 6.28, "r²SCAN+rVV10": 6.34, "PBEsol": 6.11, "RPBE": 5.76}, "with zero-point energies": {"r²SCAN": 6.26, "r²SCAN+rVV10": 6.33, "PBEsol": 6.09, "RPBE": 5.74}}, "agreement": "r²SCAN, r²SCAN+rVV10, PBEsol and RPBE put the lowest static barrier from 3.10 to 3.44 eV, a spread of 10% of r²SCAN's value.", "diffusivity in the fastest direction": {"direction, in r²SCAN at 400 °C": "along [0 0 1]", "log₁₀ D, with D in m²/s": {"100 °C": {"r²SCAN": -51.9, "r²SCAN+rVV10": -52.7, "PBEsol": -51.9, "RPBE": -48.2}, "400 °C": {"r²SCAN": -31.6, "r²SCAN+rVV10": -32.0, "PBEsol": -31.5, "RPBE": -29.5}, "800 °C": {"r²SCAN": -22.1, "r²SCAN+rVV10": -22.4, "PBEsol": -22.1, "RPBE": -20.8}}, "activation energy at 400 °C, eV": {"r²SCAN": 3.38, "r²SCAN+rVV10": 3.43, "PBEsol": 3.37, "RPBE": 3.1}, "log₁₀ D₀ at 400 °C, with D₀ in m²/s": {"r²SCAN": -6.3, "r²SCAN+rVV10": -6.3, "PBEsol": -6.3, "RPBE": -6.3}}, "diffusivity in the slowest direction": {"direction, in r²SCAN at 400 °C": "within the (0 0 1) plane", "log₁₀ D, with D in m²/s": {"100 °C": {"r²SCAN": -89.3, "r²SCAN+rVV10": -90.2, "PBEsol": -87.0, "RPBE": -82.3}, "400 °C": {"r²SCAN": -51.6, "r²SCAN+rVV10": -52.1, "PBEsol": -50.3, "RPBE": -47.8}, "800 °C": {"r²SCAN": -34.1, "r²SCAN+rVV10": -34.5, "PBEsol": -33.4, "RPBE": -31.8}}, "activation energy at 400 °C, eV": {"r²SCAN": 6.26, "r²SCAN+rVV10": 6.33, "PBEsol": 6.09, "RPBE": 5.74}, "log₁₀ D₀ at 400 °C, with D₀ in m²/s": {"r²SCAN": -4.7, "r²SCAN+rVV10": -4.7, "PBEsol": -4.7, "RPBE": -4.8}}, "log₁₀ of the permeability in the fastest direction, in atoms m⁻¹ s⁻¹": {"under S₂": {"100 °C": {"r²SCAN": 20.9, "r²SCAN+rVV10": 23.4, "PBEsol": 26.1, "RPBE": 16.6}, "400 °C": {"r²SCAN": 19.0, "r²SCAN+rVV10": 20.3, "PBEsol": 21.8, "RPBE": 16.6}, "800 °C": {"r²SCAN": 18.1, "r²SCAN+rVV10": 19.0, "PBEsol": 19.9, "RPBE": 16.6}}, "under H₂S and H₂": {"100 °C": {"r²SCAN": 13.0, "r²SCAN+rVV10": 15.5, "PBEsol": 16.1, "RPBE": 9.3}, "400 °C": {"r²SCAN": 15.6, "r²SCAN+rVV10": 17.0, "PBEsol": 17.4, "RPBE": 13.6}, "800 °C": {"r²SCAN": 17.0, "r²SCAN+rVV10": 17.8, "PBEsol": 18.0, "RPBE": 15.7}}}}, "the lowest form, in r²SCAN": {"form": "The guest lies 2.26 Å from the nearest site, which is one of Ti.", "guest's nearest atoms' distances, Å": {"Ti": [2.36, 2.36, 2.36, 2.36, 2.36, 2.36]}, "guest's Bader charge, e": -1.52, "guest's Bader volume, Å³": 18.1, "quanta of the guest's vibrations, meV": [44, 45, 45], "relaxation volume, Å³": 9.4, "strain energy of the fixed cell, eV": 0.02, "atoms around the guest (x y z from it, Å)": "Ti 0.97 1.68 -1.35; Ti -1.94 0.00 -1.35; Ti 0.97 -1.68 -1.35; Ti -0.97 1.68 1.35; Ti 1.94 0.00 1.35; Ti -0.97 -1.68 1.35; Si -1.49 2.58 -1.32; Si 2.97 0.00 -1.32; Si -1.49 -2.58 -1.32; Si 1.49 2.58 1.32; Si -2.97 0.00 1.32; Si 1.49 -2.58 1.32"}, "the highest saddle for travel along [0 0 1], in r²SCAN": {"on a hop in which": "the guest moves 2.56 Å", "form": "The guest lies 1.86 Å from the nearest site, which is one of Ti.", "guest's nearest atoms' distances, Å": {"Ti": [2.24, 2.24, 2.24]}, "guest's Bader charge, e": -1.33, "guest's Bader volume, Å³": 20.0, "quanta of the guest's vibrations across the path, meV": [51, 51], "relaxation volume, Å³": 16.2, "strain energy of the fixed cell, eV": 0.06, "atoms around the guest (x y z from it, Å)": "Ti -1.12 1.94 0.00; Ti 2.24 0.00 0.00; Ti -1.12 -1.94 0.00; Si 1.51 2.61 0.00; Si -3.02 0.00 0.00; Si 1.51 -2.61 0.00; Ti 0.94 1.62 -2.55; Ti -1.88 0.00 -2.55; Ti 0.94 -1.62 -2.55; Ti 0.94 1.62 2.55; Ti -1.88 0.00 2.55; Ti 0.94 -1.62 2.55"}, "the highest saddle for travel in all three dimensions, in r²SCAN": {"on a hop in which": "the guest moves 2.06 Å and an atom of Si moves 1.08 Å", "form": "The guest lies 1.07 Å from the nearest site, which is one of Si. Site with no atom of its own within 0.7 Å: Si (1.1 Å from the guest). An atom of Si (2.1 Å from the guest) lies off the sites, or shares one.", "guest's nearest atoms' distances, Å": {"Si": [2.06, 2.37], "Ti": [2.2, 2.32, 2.37, 2.43, 2.67]}, "guest's Bader charge, e": -1.8, "guest's Bader volume, Å³": 17.0, "quanta of the guest's vibrations across the path, meV": [41, 60], "relaxation volume, Å³": 18.1, "strain energy of the fixed cell, eV": 0.07, "atoms around the guest (x y z from it, Å)": "Si -1.18 -0.60 -1.58; Ti 0.25 2.10 0.63; Ti 2.19 -0.28 -0.70; Si 1.07 -0.25 2.10; Ti 0.12 -2.33 0.44; Ti -1.64 -0.25 1.77; Ti 0.08 1.77 -2.00; Ti -2.68 1.32 -0.79; Ti 0.18 -2.59 -2.15; Si 2.41 2.27 -0.83; Si 0.89 -0.34 -3.33"}, "path": {"about": "These hops can be repeated without end, with any steps between forms that differ by under 0.35 Å, which are taken to have no barrier and aren't listed. Energies here are r²SCAN's with the quicker settings, which can be 0.1 eV or more off, over form A, which is the lowest. A form with no energy wasn't fully relaxed in DFT, and its shape may be a learned potential's.", "forms": {"A": {"energy, eV": 0.0, "form": "The guest lies 2.26 Å from the nearest site, which is one of Ti.", "guest's nearest atoms' distances, Å": {"Ti": [2.36, 2.36, 2.36, 2.36, 2.36, 2.36]}}}, "hops": [{"from": "A", "to": "A", "in which": "the guest moves 2.56 Å", "top, eV": 3.3}]}, "notes_on_the_results": {"doubts": ["So high a barrier has many rival paths, and may be too high."]}, "run_times": ["a perfect crystal, relaxed in r²SCAN in VASP, 4 runs (2 to 16 atoms): 74 to 978 s each on 32 vCPUs (AMD EPYC, Intel Xeon).", "a perfect crystal, relaxed in PBEsol in VASP, 3 runs (2 to 16 atoms): 35 to 605 s each on 32 vCPUs (AMD EPYC).", "a perfect crystal, relaxed in RPBE in VASP, 3 runs (2 to 16 atoms): 33 to 702 s each on 32 vCPUs (AMD EPYC, Intel Xeon).", "a perfect crystal, relaxed in r²SCAN+rVV10 in VASP, 3 runs (2 to 16 atoms): 77 to 1,237 s each on 32 vCPUs (AMD EPYC).", "a reference gas, relaxed in r²SCAN in VASP, with its vibrations, 3 runs (2 to 3 atoms): 197 to 384 s each on 16 vCPUs (AMD EPYC).", "a reference gas, relaxed in PBEsol in VASP, with its vibrations, 3 runs (2 to 3 atoms): 159 to 232 s each on 16 vCPUs (AMD EPYC).", "a reference gas, relaxed in RPBE in VASP, with its vibrations, 3 runs (2 to 3 atoms): 90 to 222 s each on 16 vCPUs (AMD EPYC, Intel Xeon).", "a reference gas, relaxed in r²SCAN+rVV10 in VASP, with its vibrations, 3 runs (2 to 3 atoms): 550 to 1,131 s each on 16 vCPUs (AMD EPYC, Intel Xeon).", "single points in r²SCAN and r²SCAN+rVV10 in VASP, with Bader charges by critic2, and r²SCAN's levels on the fine mesh, 5 runs (144 to 145 atoms): 4,745 to 21,658 s each on 32 vCPUs (AMD EPYC, Intel Xeon).", "a PBEsol single point in VASP, on the coarse mesh, 5 runs (144 to 145 atoms): 1,477 to 2,103 s each on 16 vCPUs (AMD EPYC, Intel Xeon).", "a RPBE single point in VASP, on the coarse mesh, 5 runs (144 to 145 atoms): 1,493 to 2,988 s each on 16 vCPUs (AMD EPYC, Intel Xeon).", "a search for forms and paths with the learned potential PET-OMat-S 1.0, which only proposes structures (145 atoms): 946 s on 8 vCPUs (AMD EPYC).", "a search for forms and paths with the learned potential PET-MAD-S 1.6, which only proposes structures (145 atoms): 1,230 s on 8 vCPUs (Intel Xeon).", "the choice of the next runs, with any further paths from the learned potential PET-OMat-S 1.0, 4 runs: 2 to 5 s each on 4 vCPUs (AMD EPYC).", "a r²SCAN single point in VASP, to screen a proposed structure, 19 runs (145 atoms): 1,071 to 2,690 s each on 16 vCPUs (AMD EPYC, Intel Xeon).", "a r²SCAN relaxation in VASP, with the guest's force constants (145 atoms): 3,583 s on 32 vCPUs (Intel Xeon).", "a r²SCAN search for a saddle in VASP, with the guest's force constants and a descent to its ends, 3 runs (145 atoms): 10,052 to 19,422 s each on 32 vCPUs (AMD EPYC).", "PBEsol single points in VASP, with and without spin, 2 runs (145 atoms): 2,800 to 4,215 s each on 16 vCPUs (AMD EPYC, Intel Xeon)."]}